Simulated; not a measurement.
{"formula": "Ca3Co2H12", "space_group": "P-3m1", "property": "effective masses", "method": {"name": "r²SCAN without spin–orbit coupling or phonons, as the bare bands' conductivity masses, averaged over each edge's carriers at 300 K", "program": "The DFT code and BoltzTraP2 26.3.1"}, "notes": ["A carrier's mass is the harmonic mean over directions.", "The distance to the next band is the least at one k-point, among the states within 0.1 eV of the edge.", "Coordinates of k are in the reciprocal axes of the conventional cell.", "The remaining notes are on the crystal's structure and ground state.", "The gap in r²SCAN is typically 20 to 30% too narrow, by our tests."], "caution": "Some of these results are doubtful; see the notes after them.", "values": {"electron_mass_mₑ": 1.1, "electron_masses_by_direction_mₑ": {"in the ab plane": 0.93, "along c": 1.7}, "electron_density_of_states_mass_mₑ": 3.6, "effective_density_of_conduction_states_at_300_K_per_cm3": 1.7e+20, "conduction_bottom_at": "M", "distance_to_the_next_conduction_band_eV": 0.67, "hole_mass_mₑ": 45, "hole_masses_by_direction_mₑ": {"in the ab plane": 43, "along c": 49}, "hole_density_of_states_mass_mₑ": 45, "effective_density_of_valence_states_at_300_K_per_cm3": 7.5e+21, "valence_top_at": "near k = (0.29, 0.02, 0)", "distance_to_the_next_valence_band_eV": 0.0}, "structure": {"cell": {"a": 4.754, "c": 7.884}, "sites": [["Ca", "1a", 0, 0, 0], ["Ca", "2d", "1/3", "2/3", 0.361], ["Co", "2d", "1/3", "2/3", 0.7488], ["H", "6i", 0.1806, 0.8194, 0.6381], ["H", "6i", 0.4814, 0.5186, 0.8644]], "relaxed_in": "r²SCAN", "starting_structure": "a guess, made by putting other elements into another crystal's structure, and relaxing or resizing it with learned potentials"}, "ground_state": {"method": "r²SCAN", "program": "dft", "energy_above_hull_meV_per_atom": 0, "magnetic_order": "none"}, "notes_on_the_results": {"notes": ["HSE06 puts the valence top at A, so the holes' masses may differ from these."], "on_the_method": {"known_error": "We have no test on bands as narrow as its holes', whose masses depend strongly on the functional, and whose real carriers often hop as small polarons."}}, "run_times": {"this_property": ["r²SCAN single point with band energies, 2 runs (17 atoms, 75 k-points): 7 s (bands at 2 k-points) and 16 s (bands at 54 k-points) on 4 vCPUs (Intel Xeon).", "r²SCAN single point with band energies, 4 runs (17 atoms, 75 k-points): from 8 s (bands at 264 k-points) to 22 s (bands at 254 k-points) on 16 vCPUs (Intel Xeon), summing to 48 s.", "BoltzTraP2, band interpolation and Boltzmann transport (17 atoms, 8 bands, 532 irreducible k-points): 8 s on 4 vCPUs (Intel Xeon).", "Together these used 15 vCPU-minutes."]}}